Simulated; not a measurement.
{"property": "energy of slip along a plane", "host": "CuZn", "host_structure": "B2", "slip": "slip by [0 0 1] on (1 0 0)", "series": ["The slip by [0 0 1] on (1 0 0) in B2 crystals", "Slip in B2 CuZn"], "definition": "It's the generalised stacking-fault energy: the excess over the perfect crystal, for each unit of area, as the crystal above a plane slips on that below. Its highest value is the unstable fault energy, and isn't a dislocation's Peierls barrier. On the straight path the atoms and the cell relax only along the normal. Its second half mirrors its first. No atom relaxes along the vector, and the plane keeps its smallest cell, so a lower route may exist.", "method": "r²SCAN, with plane waves and PAW, in a leaning periodic cell of 16 atoms with no vacuum, and one slip plane in its 23 Å. The learned potential PET-MAD mapped 121 shifts, up to 1.0 Å to either side of the straight path. It found no route over 4% lower, and r²SCAN's top fell by under 2% when it was shaken and freed sideways. The plane waves faded out smoothly about a cutoff of 450 eV, with Gaussian smearing of 0.2 eV, and energies are taken to zero width. It was relaxed on 19×19×3 (generalised) k-points, and its energy is on 28×28×4 (generalised). The DFT code's search for lower electronic states ran on each final structure, and included magnetic ones. PBEsol, RPBE and LDA repeated the highest points as single points on r²SCAN's structures, at 360, 360 and 360 eV. The structures were scaled by 0.997 for PBEsol, 1.028 for RPBE and 0.983 for LDA, which brings the pure host to that functional's own volume. There is no spin–orbit coupling, and no vibration or temperature. Neighbours are listed out to 3.08 Å, or to 1.22 times the nearest one's distance if that is more.", "known_errors": "The energy of slip hasn't been checked against measurements. Cells half as long again moved six curves' tops by 0.3% on average. A search on a wider grid, with about four times the points, found no lower unbroken path for any of 20 curves drawn at random.", "geometry_r2SCAN": {"vector_in_the_printed_cells_ang": [0.0, -2.918, 0.0], "its_length_ang": 2.918, "gap_between_the_atomic_planes_ang": 1.459}, "straight_path": {"highest_energy_mJ_per_m2": {"r2SCAN": 1130, "PBEsol": 1138, "RPBE": 860, "LDA": 1188}, "agreement": "The methods agree on the sign. They span 328, or 30% of their mean size.", "its_share_of_the_vector": 0.5, "steepest_slope_r2SCAN_GPa": 12.9, "curve_r2SCAN": {"share_of_the_vector": [0.1, 0.2, 0.3, 0.4, 0.5], "energy_mJ_per_m2": [201, 566, 858, 1052, 1130], "restoring_stress_GPa": [11.71, 11.72, 8.19, 5.02, 0.0], "expansion_along_the_normal_ang": [0.07, 0.21, 0.35, 0.44, 0.47], "shortest_distance_across_the_plane_ang": ["Cu–Zn 2.43", "Cu–Zn 2.42", "Cu–Zn 2.44", "Cu–Zn 2.45", "Cu–Zn 2.46"]}, "at_the_highest_point_r2SCAN": {"on_the_coarser_mesh_mJ_per_m2": 1127, "nearest_inequivalent_atoms": [{"element": "Cu", "height_ang": -3.86, "neighbours_ang": "8 Zn at 2.527, 1 Cu at 2.865, 5 Cu at 2.919", "bader_charge_e": -0.17}, {"element": "Zn", "height_ang": -2.4, "neighbours_ang": "4 Cu at 2.499, 4 Cu at 2.526, 5 Zn at 2.919", "bader_charge_e": 0.18}, {"element": "Cu", "height_ang": -0.99, "neighbours_ang": "2 Zn at 2.464, 4 Zn at 2.499, 1 Cu at 2.865, 4 Cu at 2.919", "bader_charge_e": -0.15}, {"element": "Zn", "height_ang": 0.99, "neighbours_ang": "2 Cu at 2.464, 4 Cu at 2.542, 4 Zn at 2.919, 1 Zn at 2.931", "bader_charge_e": 0.15}, {"element": "Cu", "height_ang": 2.48, "neighbours_ang": "4 Zn at 2.520, 4 Zn at 2.542, 1 Cu at 2.902, 4 Cu at 2.919", "bader_charge_e": -0.18}, {"element": "Zn", "height_ang": 3.92, "neighbours_ang": "4 Cu at 2.520, 4 Cu at 2.525, 5 Zn at 2.919, 1 Zn at 2.931", "bader_charge_e": 0.17}], "cell_ang": [[2.919, 0.0, 0.0], [0.0, 2.919, 0.0], [0.0, -1.459, 23.822]], "atoms_ang": ["Zn 1.459 1.459 0.672", "Cu 0.000 0.000 2.129", "Zn 1.459 1.459 3.588", "Cu 0.000 0.000 5.044", "Zn 1.459 1.459 6.502", "Cu 0.000 0.000 7.964", "Zn 1.459 1.459 9.419", "Cu 0.000 0.000 10.828", "Zn 1.459 0.000 12.814", "Cu 0.000 1.459 14.298", "Zn 1.459 0.000 15.745", "Cu 0.000 1.459 17.200", "Zn 1.459 0.000 18.663", "Cu 0.000 1.459 20.117", "Zn 1.459 0.000 21.575", "Cu 0.000 1.459 23.036"]}}, "perfect_crystal_r2SCAN": {"space_group": "Pm-3m (221)", "unstrained_cell_to_which_the_indices_refer": {"a_ang": 2.918, "b_ang": 2.918, "c_ang": 2.918, "alpha": 90.0, "beta": 90.0, "gamma": 90.0}, "bulk_modulus_at_fixed_shape_and_sites_GPa": 134, "atoms": [{"element": "Zn", "neighbours_ang": "8 Cu at 2.528, 6 Zn at 2.919", "bader_charge_e": 0.17}, {"element": "Cu", "neighbours_ang": "8 Zn at 2.528, 6 Cu at 2.919", "bader_charge_e": -0.17}]}, "run_times": ["r²SCAN relaxation of the perfect crystal, in the DFT code (2 atoms): 13 s on 8 vCPUs (AMD EPYC).", "a search of paths of slip on the learned potential PET-MAD (8 atoms): 20 s on 16 vCPUs (AMD EPYC).", "r²SCAN single points of the perfect crystal, in the DFT code, in which at least one calculation stopped for want of memory (16 atoms): 437 s on 8 vCPUs (AMD EPYC 9755).", "r²SCAN relaxations and single points along a slip, in the DFT code, in which at least one calculation stopped for want of memory, 4 runs (16 atoms): 887 to 1,752 s each on 16 vCPUs (AMD EPYC 9755, Intel Xeon 6975P-C).", "r²SCAN relaxations and single points along a slip, in the DFT code, 2 runs (16 atoms): 590 to 1,838 s each on 16 vCPUs (AMD EPYC 9755).", "PBEsol search for the perfect crystal's volume, in the DFT code (2 atoms): 5 s on 8 vCPUs (AMD EPYC).", "PBEsol single points on r²SCAN's structures, in the DFT code (16 atoms): 185 s on 16 vCPUs (AMD EPYC 9755).", "RPBE search for the perfect crystal's volume, in the DFT code (2 atoms): 7 s on 8 vCPUs (AMD EPYC).", "RPBE single points on r²SCAN's structures, in the DFT code (16 atoms): 259 s on 16 vCPUs (AMD EPYC 9755).", "LDA search for the perfect crystal's volume, in the DFT code (2 atoms): 4 s on 8 vCPUs (AMD EPYC).", "LDA single points on r²SCAN's structures, in the DFT code (16 atoms): 221 s on 16 vCPUs (AMD EPYC 9755)."]}